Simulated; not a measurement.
{"series": "Reactions of SiH2F2 in the gas: exchange at Si–F", "what_changes": "the other molecule", "about": "These values are gathered from the members' own records, and the series may have further members that aren't given here. A pair of members is compared in the methods that have both. The methods disagree on it if two put it in opposite orders, each by more than any stated margin, and it's otherwise too close to tell if one is within that margin. Signs are counted likewise. A percentage is null where the mean size is within the margin. Agreement between methods doesn't show that they're right.", "quantities": [{"quantity": "the reaction's enthalpy at 298 K, in kJ/mol", "methods_and_checks": ["Single points in def2-TZVPD in PySCF, on ωB97X-D3(BJ) structures (or in a few cases ωB97X-V's) that the learned potential OrbMol-v2 proposed, with harmonic thermal terms. Each is one reaction of free molecules in the gas, which was listed by rule, and the pair may react faster in another way. Against measurements on small molecules, ωB97M-V missed three of our five marks. Its reaction enthalpies are off by 7 kJ/mol on average (8%) in 27 cases with no transition metal, which passed, and by 20 (24%) in 14 with one, which missed. Its 16 rates of abstraction are off threefold on average, which passed. Its 12 other rates are off twentyfold, and their changes between like cases by 106%, which missed. The worst are its only two of transition metals: Ti(NMe2)4 with NH3 is ten million times too slow, for no known reason, and Fe(CO)4 with H2, which changes spin, 20,000 times too fast. Its 20 activation energies are off by 7 kJ/mol (42%), which missed. In that order CCSD(T), which lacks that Ti case, is off by 6%, 16%, elevenfold, eightfold and 21%. Four more cases have no calculated rate. Nearly all the rates are of silanes and germanes, and none is of Mo, W, Ru, Rh or Ir, nor of an exchange between centres, a silylation, an addition to an oxo or a transfer of O."], "members": [{"member": "SiH2F2 + AlH3 → SiH3F + AlH2F", "note": "Its own record has doubts.", "ωB97M-V": -36.6, "PW6B95-D3(BJ)": -38.0, "PBE0-D3(BJ)": -37.7, "r²SCAN-D4": -37.9}, {"member": "SiH2F2 + BH3 → SiH3F + BH2F", "ωB97M-V": 1.6, "PW6B95-D3(BJ)": -3.4, "PBE0-D3(BJ)": -3.9, "r²SCAN-D4": 1.0}, {"member": "SiH2F2 + H2 → SiH3F + HF", "ωB97M-V": 140.1, "PW6B95-D3(BJ)": 140.0, "PBE0-D3(BJ)": 131.4, "r²SCAN-D4": 147.1}, {"member": "SiH2F2 + SiH4 → SiH3F + SiH3F", "ωB97M-V": 27.4, "PW6B95-D3(BJ)": 27.1, "PBE0-D3(BJ)": 27.7, "r²SCAN-D4": 29.3}], "agreement": {"margin": 4.0, "all methods": {"on_each_member's_sign": {"agree": 3, "disagree": 0, "too_close_to_tell": 1}, "on_each_pair's_order": {"agree": 6, "disagree": 0}}, "PW6B95-D3(BJ) against ωB97M-V": {"on_each_member's_sign": {"agree": 3, "disagree": 0, "too_close_to_tell": 1}, "on_each_pair's_order": {"agree": 6, "disagree": 0}, "mean_difference": -1.7, "mean_absolute_difference_as_percent_of_the_mean_size": 3.3, "mean_absolute_difference_in_changes_between_members_as_percent_of_their_mean_size": 2.8}, "PBE0-D3(BJ) against ωB97M-V": {"on_each_member's_sign": {"agree": 3, "disagree": 0, "too_close_to_tell": 1}, "on_each_pair's_order": {"agree": 6, "disagree": 0}, "mean_difference": -3.75, "mean_absolute_difference_as_percent_of_the_mean_size": 7.6, "mean_absolute_difference_in_changes_between_members_as_percent_of_their_mean_size": 5.6}, "r²SCAN-D4 against ωB97M-V": {"on_each_member's_sign": {"agree": 3, "disagree": 0, "too_close_to_tell": 1}, "on_each_pair's_order": {"agree": 6, "disagree": 0}, "mean_difference": 1.75, "mean_absolute_difference_as_percent_of_the_mean_size": 5.3, "mean_absolute_difference_in_changes_between_members_as_percent_of_their_mean_size": 4.9}}}, {"quantity": "the enthalpy of the fastest path's highest saddle over the free reactants at 298 K, in kJ/mol", "methods_and_checks": ["Single points in def2-TZVPD in PySCF, on ωB97X-D3(BJ) structures (or in a few cases ωB97X-V's) that the learned potential OrbMol-v2 proposed, with harmonic thermal terms. Each is one reaction of free molecules in the gas, which was listed by rule, and the pair may react faster in another way. Against measurements on small molecules, ωB97M-V missed three of our five marks. Its reaction enthalpies are off by 7 kJ/mol on average (8%) in 27 cases with no transition metal, which passed, and by 20 (24%) in 14 with one, which missed. Its 16 rates of abstraction are off threefold on average, which passed. Its 12 other rates are off twentyfold, and their changes between like cases by 106%, which missed. The worst are its only two of transition metals: Ti(NMe2)4 with NH3 is ten million times too slow, for no known reason, and Fe(CO)4 with H2, which changes spin, 20,000 times too fast. Its 20 activation energies are off by 7 kJ/mol (42%), which missed. In that order CCSD(T), which lacks that Ti case, is off by 6%, 16%, elevenfold, eightfold and 21%. Four more cases have no calculated rate. Nearly all the rates are of silanes and germanes, and none is of Mo, W, Ru, Rh or Ir, nor of an exchange between centres, a silylation, an addition to an oxo or a transfer of O."], "members": [{"member": "SiH2F2 + AlH3 → SiH3F + AlH2F", "note": "Its own record has doubts.", "ωB97M-V": -11.0, "PW6B95-D3(BJ)": -18.6, "PBE0-D3(BJ)": -18.2, "r²SCAN-D4": -23.2}, {"member": "SiH2F2 + BH3 → SiH3F + BH2F", "ωB97M-V": 45.0, "PW6B95-D3(BJ)": 34.5, "PBE0-D3(BJ)": 33.0, "r²SCAN-D4": 34.6}, {"member": "SiH2F2 + H2 → SiH3F + HF", "ωB97M-V": 241.1, "PW6B95-D3(BJ)": 239.6, "PBE0-D3(BJ)": 227.1, "r²SCAN-D4": 231.7}, {"member": "SiH2F2 + SiH4 → SiH3F + SiH3F", "ωB97M-V": 161.9, "PW6B95-D3(BJ)": 154.3, "PBE0-D3(BJ)": 155.1, "r²SCAN-D4": 157.1}], "agreement": {"margin": 4.0, "all methods": {"on_each_member's_sign": {"agree": 4, "disagree": 0}, "on_each_pair's_order": {"agree": 6, "disagree": 0}}, "PW6B95-D3(BJ) against ωB97M-V": {"on_each_member's_sign": {"agree": 4, "disagree": 0}, "on_each_pair's_order": {"agree": 6, "disagree": 0}, "mean_difference": -6.8, "mean_absolute_difference_as_percent_of_the_mean_size": 5.9, "mean_absolute_difference_in_changes_between_members_as_percent_of_their_mean_size": 3.1}, "PBE0-D3(BJ) against ωB97M-V": {"on_each_member's_sign": {"agree": 4, "disagree": 0}, "on_each_pair's_order": {"agree": 6, "disagree": 0}, "mean_difference": -10.0, "mean_absolute_difference_as_percent_of_the_mean_size": 8.7, "mean_absolute_difference_in_changes_between_members_as_percent_of_their_mean_size": 3.0}, "r²SCAN-D4 against ωB97M-V": {"on_each_member's_sign": {"agree": 4, "disagree": 0}, "on_each_pair's_order": {"agree": 6, "disagree": 0}, "mean_difference": -9.2, "mean_absolute_difference_as_percent_of_the_mean_size": 8.0, "mean_absolute_difference_in_changes_between_members_as_percent_of_their_mean_size": 2.7}}}]}